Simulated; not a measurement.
{"property": "how strain changes a point defect's energies", "host": "α-quartz", "formula": "SiO2", "defect": "Ge on a site of Si paired with an interstitial O", "symbol": "Ge_Si–O_i", "method": "Plane-wave PAW DFT, in a supercell of 144 sites with one k-point away from Γ, Gaussian smearing of 0.01 eV and no symmetry, at 0 K and without vibrations, dispersion or spin–orbit coupling. Each charge starts from its own lowest site, structure and spin, which a search of many sites, rebonded shapes and random moves had found in r²SCAN and HSE06, without strain and with an older build. HSE06 relaxed the atoms to 0.005 eV/Å without strain, and to 0.01 at each strain of the series. DD-r²SCAN and r²SCAN each moved the atoms again, without strain. Each method has its own lattice and elastic constants, and its cutoff's middle is 510 eV in HSE06, 570 eV in DD-r²SCAN and 570 eV in r²SCAN. DD-r²SCAN is a dielectric-dependent global hybrid on r²SCAN, whose 41.7% of exact exchange is the inverse of r²SCAN's optical permittivity. G₀W₀ gives only the slope of the host's gap, on r²SCAN's orbitals and lattice and among 4×4×2 k-points, and warned that its gap or screening isn't converged. Each relaxed cell was searched for lower electronic states, with an open shell's net spin held. A strained one starts from the unstrained structure and magnetic order, so another form may come lower under strain. Dipoles come from the stress less the perfect supercell's, averaged over the defect's own symmetry. Charged formation energies have Kumagai and Oba's correction, with r²SCAN's static permittivity and its slope in the strain. Their dipoles take the band edge's own slope, in place of the program's estimated offset.", "known_error": "Against measurements, and as a share of their mean size, HSE06 missed the volumes of 12 dopants in Si, Ge, GaAs and diamond by 20% on average, the pressure shifts of 16 levels in Si, Ge, GaAs and InP by 19%, and the traceless dipoles of 6 defects in Si and diamond by 26%, with every clear sign right. Most of those levels' shifts are largely the band's own. No other host was checked, and so no oxide or nitride.", "definitions": "Strain and stress are positive in tension. The conventional cell's a lies along x and its b in the plane of x and y, and tensors are listed as xx, yy, zz, yz, xz and xy. The elastic dipole is minus the formation energy's slope in the strain, with the atoms' chemical potentials fixed. The relaxation volume is that energy's slope in the pressure, where 1 Å³ is 6.24 meV/GPa. It's the crystal's change of volume at a fixed number of sites. An atom's listed neighbours are only its nearest, and may leave out bonds that are over about a tenth longer. A charged defect's values depend on where its electrons go, and have the Fermi level tied to the valence band's top unless they name the conduction band. Where a strain splits either edge, dipoles and slopes take its mean, while the series takes the highest valence state and the lowest conduction one. Under biaxial strain the crystal is a film on the named plane with a free face, and under uniaxial stress a bar along the named direction with free sides, both by linear elasticity. Slopes are for the printed orientation under each equivalent plane or direction. The series takes at each sign the one that lowers the energy most, as if the defect could turn. Each charge is oriented and turned by itself, so the difference of two charges' printed slopes needn't be a level's. The values hold only for the printed form and its copies under the host's symmetry. Any form on an unlike site or along an unlike bond wasn't strained, though it can lie close in energy and have slopes of the other sign.", "notes": ["In this host relaxation volumes, and the slopes that follow from them, can depend on the supercell's size. In r²SCAN a larger supercell changed 5 of 14 tested states' relaxation volumes in this host by 12 to 26%.", "A charged state's volume from the pressure series' energies is rough in this host. A level that involves a strongly relaxed state can depend on the cell. ", "By the search it can also take the charge +1 and +2, at which it wasn't strained.", "All the methods share a supercell and k-point that needn't have the host's symmetry. Where an unpaired electron has nearly equal orbitals to choose from, that can pick one or turn the dipole.", "At a biaxial strain of +2% in HSE06, the charge -1 may have changed its form, as an atom moved 0.93 Å and its energy is 140 meV lower than the stresses account for."], "host_crystal": {"space_group": "P3_221", "a_b_c_Å": {"HSE06": [4.982, 4.982, 5.467], "DD-r²SCAN": [4.904, 4.904, 5.392], "r²SCAN": [4.919, 4.919, 5.416]}, "volume_per_atom_Å3": {"HSE06": 13.06, "DD-r²SCAN": 12.48, "r²SCAN": 12.61}, "bulk_modulus_GPa": {"HSE06": 32, "DD-r²SCAN": 36, "r²SCAN": 38}, "elastic_constants_in_HSE06_GPa": {"C11": 87, "C12": -3, "C13": 7, "C14": 20, "C24": -20, "C33": 94, "C44": 55, "C56": 20, "C66": 45}, "band_gap_eV": {"HSE06": 7.7, "DD-r²SCAN": 10.63, "r²SCAN": 6.61}, "gap_under_pressure_meV_per_GPa": {"HSE06": 105.0, "DD-r²SCAN": 129.0, "r²SCAN": 93.1, "G₀W₀": 77.2}, "dipole_to_add_per_unit_charge_for_the_conduction_band_in_HSE06_eV": [3.5, 3.5, 3.0, 0.0, 0.0, 0.0]}, "states": [{"charge": 0, "net_spin_μB": 0, "structure_in_HSE06": {"point_group_within_0.1_Å": "1", "in_words": "One Ge has 4 O at 1.72 to 1.76 Å, and lies 0.26 Å from a site of Si, which in the perfect crystal has 4 neighbours at a mean 1.61 Å. One O lies between the sites, with 1 O at 1.44 Å and 1 Ge at 1.76 Å. One O lies between the sites, with 1 O at 1.44 Å and 1 Si at 1.65 Å. A site of O, which in the perfect crystal has 2 neighbours at a mean 1.61 Å, is empty, with 1 Ge at 1.85 Å and 1 Si at 1.94 Å from its middle. The host's other largest moves are O by 0.57 Å, O by 0.44 Å, O by 0.35 Å and Si by 0.34 Å.", "nearest_atoms_Å": ["Ge -1.35 -0.32 -0.59", "O 0.39 -0.23 -0.36", "O 0.56 0.59 0.82", "Si 1.52 -0.42 1.69", "O -1.86 1.25 -1.08", "O -1.35 -1.56 -1.79", "O -2.23 -0.79 0.81", "O 1.75 0.51 2.98", "O 3.57 1.28 4.55"]}, "Bader_charges_and_volumes_in_HSE06": "Ge +2.61 e and 7.5 Å³; O -0.69 e and 13.1 Å³; O -0.83 e and 14.7 Å³; the perfect host's O -1.68 e and 18.2 Å³; the perfect host's Si +3.35 e and 2.7 Å³", "elastic_dipole_eV": {"HSE06": [4.1, 0.6, 6.1, 3.5, 3.9, 1.3], "DD-r²SCAN": [4.1, 1.5, 7.2, 3.8, 4.0, 1.1], "r²SCAN": [4.2, 2.1, 7.5, 3.6, 3.7, 0.9]}, "relaxation_volume_Å3": {"HSE06": 17.1, "DD-r²SCAN": 18.0, "r²SCAN": 18.2}, "slopes_of_the_formation_energy": {"meV_per_%_of_biaxial_strain": {"(0 0 1)": {"HSE06": -38, "DD-r²SCAN": -44, "r²SCAN": -45}}, "meV_per_%_of_strain_under_uniaxial_stress": {"[1 0 0]": {"HSE06": -23, "DD-r²SCAN": -18, "r²SCAN": -19}, "[1 1 0]": {"HSE06": -15, "DD-r²SCAN": -15, "r²SCAN": -17}, "[0 1 0]": {"HSE06": -17, "DD-r²SCAN": -23, "r²SCAN": -21}}}}, {"charge": -1, "net_spin_μB": 1, "structure_in_HSE06": {"point_group_within_0.04_Å": "1", "in_words": "One Ge has 5 O at 1.76 to 1.92 Å, and lies 0.20 Å from a site of Si, which in the perfect crystal has 4 neighbours at a mean 1.61 Å. One O lies between the sites, with 1 Si at 1.70 Å, 1 Ge at 1.92 Å and 1 O at 2.04 Å. One O lies between the sites, with 1 Si at 1.79 Å, 1 Ge at 1.81 Å and 1 O at 2.04 Å. A site of O, which in the perfect crystal has 2 neighbours at a mean 1.61 Å, is empty, with 1 Ge at 1.43 Å and 1 Si at 1.58 Å from its middle. The host's other largest moves are O by 0.36 Å and O by 0.32 Å. The largest moments, in μB, are 0.52 on O and 0.44 on O.", "nearest_atoms_Å": ["O 0.63 0.36 -0.82", "O -0.97 0.33 0.43", "Ge 0.32 -0.93 0.56", "Si -0.91 0.99 -1.22", "O 0.38 -2.32 -0.52", "O 1.91 -0.69 1.27", "O -0.54 -1.71 1.93", "O -0.28 1.72 -2.60", "O -1.81 2.30 -0.73"]}, "Bader_charges_and_volumes_in_HSE06": "Ge +2.64 e and 6.7 Å³; O -1.12 e and 15.4 Å³; O -1.15 e and 14.3 Å³", "elastic_dipole_eV": {"HSE06": [1.1, 3.8, 3.5, -3.2, -0.4, 1.3], "DD-r²SCAN": [2.3, 3.9, 4.1, -3.4, -0.3, 1.2], "r²SCAN": [2.8, 3.3, 4.2, -3.3, -0.2, 1.2]}, "relaxation_volume_Å3": {"HSE06": 13.7, "DD-r²SCAN": 15.0, "r²SCAN": 14.1}, "relaxation_volume_with_the_Fermi_level_at_the_conduction_band_Å3": {"HSE06": -3.2, "DD-r²SCAN": -5.7, "r²SCAN": -0.8}, "slopes_of_the_formation_energy": {"meV_per_%_of_biaxial_strain": {"(0 0 1)": {"HSE06": -43, "DD-r²SCAN": -55, "r²SCAN": -51}}, "meV_per_%_of_strain_under_uniaxial_stress": {"[1 0 0]": {"HSE06": -18, "DD-r²SCAN": -28, "r²SCAN": -30}, "[1 1 0]": {"HSE06": -34, "DD-r²SCAN": -35, "r²SCAN": -30}, "[0 1 0]": {"HSE06": -9, "DD-r²SCAN": -8, "r²SCAN": -4}}}}, {"charge": -2, "net_spin_μB": 0, "structure_in_HSE06": {"point_group_within_0.1_Å": "1", "in_words": "One Ge has 5 O at 1.78 to 1.86 Å, and lies 0.36 Å from a site of Si, which in the perfect crystal has 4 neighbours at a mean 1.61 Å. One O lies between the sites, with 1 Si at 1.57 Å and 1 Si at 1.76 Å. One O lies between the sites, with 1 Si at 1.67 Å and 1 Ge at 1.85 Å. A site of O, which in the perfect crystal has 2 neighbours at a mean 1.61 Å, is empty, with 2 Si at 1.57 to 1.68 Å from its middle. A site of O, which in the perfect crystal has 2 neighbours at a mean 1.61 Å, is empty, with 1 Ge at 1.30 Å and 1 Si at 1.54 Å from its middle. In all, the count of empty sites is 2, and that of guests and atoms off their own sites 4. The host's other largest moves are O by 0.65 Å and O by 0.45 Å.", "nearest_atoms_Å": ["O 1.32 -0.22 1.05", "Ge 1.68 0.08 -0.67", "O -2.17 0.06 0.59", "O -0.17 0.02 -0.72", "Si -3.10 0.00 -0.68", "Si -0.45 -0.11 0.91", "O 1.71 1.64 -1.57", "O 1.88 -1.15 -1.96", "O 3.51 0.21 -0.34", "O -4.54 -0.50 -0.12", "O 5.60 -3.78 0.13"]}, "Bader_charges_and_volumes_in_HSE06": "Ge +2.61 e and 6.9 Å³; O -1.66 e and 16.7 Å³; O -1.52 e and 16.2 Å³", "elastic_dipole_eV": {"HSE06": [10.5, 8.7, 0.8, -1.8, -1.4, -0.9], "DD-r²SCAN": [12.1, 9.7, 1.3, -2.2, -1.6, -0.9], "r²SCAN": [12.3, 9.2, 2.0, -2.3, -1.5, -0.7]}, "relaxation_volume_Å3": {"HSE06": 35.5, "DD-r²SCAN": 36.6, "r²SCAN": 35.1}, "relaxation_volume_with_the_Fermi_level_at_the_conduction_band_Å3": {"HSE06": 1.8, "DD-r²SCAN": -4.8, "r²SCAN": 5.3}, "slopes_of_the_formation_energy": {"meV_per_%_of_biaxial_strain": {"(0 0 1)": {"HSE06": -191, "DD-r²SCAN": -217, "r²SCAN": -211}}, "meV_per_%_of_strain_under_uniaxial_stress": {"[1 0 0]": {"HSE06": -108, "DD-r²SCAN": -115, "r²SCAN": -115}, "[1 1 0]": {"HSE06": -79, "DD-r²SCAN": -78, "r²SCAN": -73}, "[0 1 0]": {"HSE06": -87, "DD-r²SCAN": -84, "r²SCAN": -77}}}}], "levels": [{"transition": "(0/-1)", "above_the_valence_band_eV": {"HSE06": 3.88, "DD-r²SCAN": 5.47, "r²SCAN": 2.78}, "growth_of_its_distance_from_the_valence_band_meV_per_GPa": {"HSE06": -21, "DD-r²SCAN": -19, "r²SCAN": -26}, "growth_of_its_distance_from_the_conduction_band_meV_per_GPa": {"HSE06": 126, "DD-r²SCAN": 148, "r²SCAN": 119}}, {"transition": "(-1/-2)", "above_the_valence_band_eV": {"HSE06": 4.27, "DD-r²SCAN": 6.18, "r²SCAN": 3.63}, "growth_of_its_distance_from_the_valence_band_meV_per_GPa": {"HSE06": 136, "DD-r²SCAN": 135, "r²SCAN": 131}, "growth_of_its_distance_from_the_conduction_band_meV_per_GPa": {"HSE06": -31, "DD-r²SCAN": -6, "r²SCAN": -38}}], "agreement_of_the_methods": "Each of the defect's volumes and slopes has 3 methods. Of the 21 that aren't close to zero, they differ on the sign of 1 (the volume of the charge -2 at the conduction band), and their range is a median 17% of the largest size. They agree on the order of the charges' volumes.", "series_in_HSE06": {"hydrostatic_pressure": {"volume_change_%": [-1.5, 0.0, 1.5], "pressure_GPa": [0.52, 0.0, -0.45], "band_gap_eV": [7.754, 7.702, 7.649], "charge_0": {"change_in_formation_energy_meV": [54, 0, -47], "mean_distance_from_Ge_to_its_4_nearest_O_Å": [1.731, 1.731, 1.731], "mean_distance_from_O_to_its_1_nearest_O_Å": [1.443, 1.442, 1.442]}, "charge_-1": {"change_in_formation_energy_meV": [44, 0, -42], "mean_distance_from_Ge_to_its_5_nearest_O_Å": [1.809, 1.81, 1.81], "mean_distance_from_O_to_its_1_nearest_Si_Å": [1.744, 1.745, 1.745]}, "charge_-2": {"change_in_formation_energy_meV": [113, 0, -114], "mean_distance_from_Ge_to_its_5_nearest_O_Å": [1.817, 1.819, 1.82], "mean_distance_from_O_to_its_2_nearest_Si_Å": [1.662, 1.665, 1.668], "mean_distance_from_O_to_its_1_nearest_Si_Å": [1.664, 1.665, 1.666]}, "(0/-1)_above_the_valence_band_eV": [3.867, 3.877, 3.882], "(-1/-2)_above_the_valence_band_eV": [4.344, 4.203]}, "biaxial_strain_on_(0 0 1)": {"strain_%": [-2.0, -1.0, 0.0, 1.0, 2.0], "stress_GPa": [-1.82, -0.88, 0.0, 0.78, 1.53], "volume_change_per_unit_strain": 1.85, "band_gap_eV": [7.834, 7.768, 7.702, 7.633, 7.55], "rise_of_the_valence_top_beyond_its_mean_slope_meV": [-1, -1, 0, 4, 21], "charge_0": {"change_in_formation_energy_meV": [85, 40, 0, -34, -60], "mean_distance_from_Ge_to_its_4_nearest_O_Å": [1.73, 1.73, 1.731, 1.731, 1.732], "mean_distance_from_O_to_its_1_nearest_O_Å": [1.444, 1.444, 1.442, 1.441, 1.44]}, "charge_-1": {"change_in_formation_energy_meV": [98, 46, 0, -47, -319], "mean_distance_from_Ge_to_its_5_nearest_O_Å": [1.808, 1.808, 1.81, 1.81, 1.81], "mean_distance_from_O_to_its_1_nearest_Si_Å": [1.745, 1.745, 1.745, 1.745, 1.769]}, "charge_-2": {"change_in_formation_energy_meV": [403, 199, 0, -198, -418], "mean_distance_from_Ge_to_its_5_nearest_O_Å": [1.815, 1.817, 1.819, 1.82, 1.822], "mean_distance_from_O_to_its_2_nearest_Si_Å": [1.658, 1.661, 1.665, 1.669, 1.674], "mean_distance_from_O_to_its_1_nearest_Si_Å": [1.669, 1.666, 1.665, 1.664, 1.664]}, "(0/-1)_above_the_valence_band_eV": [3.89, 3.883, 3.877, 3.864, 3.618]}, "uniaxial_stress_along_[1 0 0]_unless_another_is_named": {"strain_%": [-1.0, 0.0, 1.0], "stress_GPa": [-0.8, 0.0, 0.8], "volume_change_per_unit_strain": 0.89, "band_gap_eV": [7.733, 7.702, 7.657], "rise_of_the_valence_top_beyond_its_mean_slope_meV": [0, 0, 13], "charge_0": {"direction": ["[1 1 0]", null, "[1 0 0]"], "change_in_formation_energy_meV": [13, 0, -25], "mean_distance_from_Ge_to_its_4_nearest_O_Å": [1.731, 1.731, 1.731], "mean_distance_from_O_to_its_1_nearest_O_Å": [1.442, 1.442, 1.44]}, "charge_-1": {"direction": ["[0 1 0]", null, "[1 1 0]"], "change_in_formation_energy_meV": [9, 0, -48], "mean_distance_from_Ge_to_its_5_nearest_O_Å": [1.809, 1.81, 1.809], "mean_distance_from_O_to_its_1_nearest_Si_Å": [1.746, 1.745, 1.744]}, "charge_-2": {"direction": ["[1 1 0]", null, "[1 0 0]"], "change_in_formation_energy_meV": [83, 0, -132], "mean_distance_from_Ge_to_its_5_nearest_O_Å": [1.818, 1.819, 1.82], "mean_distance_from_O_to_its_2_nearest_Si_Å": [1.663, 1.665, 1.668], "mean_distance_from_O_to_its_1_nearest_Si_Å": [1.665, 1.665, 1.663]}, "(0/-1)_above_the_valence_band_eV": [3.873, 3.877, 3.854]}}, "run_times": ["HSE06 relaxation and search for lower states of the perfect supercell, in the DFT code (144 atoms): 24 s on one H200.", "HSE06 relaxation and search for lower states, in the DFT code, 4 runs (145 atoms): 24 to 44 s each on one H100.", "HSE06 relaxations and searches for lower states under strain of the perfect supercell, in the DFT code, 2 runs (144 atoms): 36 to 37 s each on one H100.", "HSE06 relaxations and searches for lower states under strain of the perfect supercell, in the DFT code, 3 runs (144 atoms): 38 to 68 s each on one H200.", "HSE06 relaxations and searches for lower states under strain, in the DFT code, 3 runs (145 atoms): 136 to 178 s each on one H100.", "DD-r²SCAN relaxation and search for lower states of the perfect supercell, in the DFT code (144 atoms): 47 s on one H200.", "DD-r²SCAN relaxation and search for lower states, in the DFT code, 3 runs (145 atoms): 38 to 48 s each on one H100.", "r²SCAN relaxation and search for lower states of the perfect supercell, in the DFT code (144 atoms): 97 s on 8 vCPUs (AMD EPYC).", "r²SCAN relaxation and search for lower states, in the DFT code, 3 runs (145 atoms): 108 to 416 s each on 8 vCPUs (AMD EPYC 9755, Intel Xeon)."]}